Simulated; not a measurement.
{"material": "Fm-3m TiC(100) on P6₃mc CuI(10-10)", "family": "metals on semiconductors and insulators", "design": {"substrate": "CuI P6_3mc", "film": "TiC", "fit": 1}, "method": "One abrupt interface between two stoichiometric slabs in vacuum, at 0 K, with the film strained to the substrate. Indices are on the axes of each space group's standard setting. Each crystal was relaxed beforehand in r²SCAN+rVV10 in VASP. The learned potential PET-MAD ranked its faces and endings, and with D3 chose the arrangement, and but for magnetic metals and some other magnets set the film's thinning and inner displacements and each slab's far face, which DFT holds as they are. r²SCAN+rVV10 in our DFT code (PAW, 480 eV, dipole correction) relaxed up to 6 Å on each side of the interface, and the same atoms of each slab alone, for up to three pairs of endings. The values are those of the pair with the highest work of separation less the cost of its two cuts, which is the potential's less what the bare slabs gain in DFT. Band edges are those of the unstrained bulk crystals in HSE06, plus any spin–orbit shift from r²SCAN in VASP, lined up by the atoms' potentials in each slab's middle, and followed to the interface along any field there.", "check_against_measurements": {"summary": "The barriers were compared with published measurements on 249 pairs, whatever face was measured and with a pair's two barriers related by its measured gap, and were 0.45 eV off for electrons and 0.53 for holes (root mean square), with the largest misses on wide gaps. Their differences between two substrates under one metal beat predicting none, though for electrons only narrowly without the gaps of over 5 eV, but those between two metals on one substrate didn't: they were 0.44 eV off against 0.38, though 70% of those measured at 0.2 eV or more had the right sign. The works were compared with those of 62 pairs, mostly from liquid drops on ceramics or glass and then raised by 28% (the median by which the solid metals' calculated surface energies exceed their liquids' measured surface tensions), and were 0.76 J/m² too high on average, most of all on nitrides, SiC and diamond, and their differences were worse than predicting none (1.04 against 0.54 J/m²). The dipole is unchecked. Where two metals' barriers were calculated to differ by 0.65 eV or more, the measured difference was typically a third of that, so a ranking of metals is the calculation's, and may not hold in real contacts. The 25 electron barriers that were calculated at 0.6 eV or less, with 1.5 eV or more for holes, were 0.5 eV too low on average. About a fifth of the library was added after this comparison: most of its magnets, ordered alloys and semimetals, every crystal of over 24 atoms, and those with Pr, Nd or a noble gas. Eleven electron barriers with those metals, seven of them Cr's, were then 0.77 eV off, or 0.43 without Cr on BN, which was 2.2 eV too low. Three more were stopped unfinished.", "properties": {"electron barrier": {"bar": "missed, with an error in a change of substrate of 0.63 eV, against a bar of 0.40 and 1.31 for predicting no change", "least_change_taken_as_resolved": "0.65 eV"}, "hole barrier": {"bar": "missed, with an error in a change of substrate of 0.80 eV, against a bar of 0.40 and 1.71 for predicting no change", "least_change_taken_as_resolved": "0.8 eV"}}, "failed": {"a barrier's change between two metals on one substrate": "an error of 0.44 eV, against a bar of 0.40 and 0.38 for predicting no change", "work of separation": "an error in a change of 1.04 J/m², against a bar of 0.45 and 0.54 for predicting no change"}}, "warnings": ["Nothing tests how far the two crystals would react in time, or whether this interface could be grown. Other faces, endings or oxygen contents can give very different values."], "caution": "Some of these results are doubtful; see the notes after them.", "substrate": {"formula": "CuI", "space_group": "P6_3mc", "lattice_lengths_A": [4.216, 4.216, 6.964], "face": "(10-10)", "cells_in_the_ending": 1, "outer_planes_before_relaxing": "CuI, CuI at 1.2 Å", "on_the_relaxed_bare_face": "each element's outermost atom lies at a depth of 0.0 Å for I and 1.3 Å for Cu", "hse06_gap_eV": 2.59, "r2scan_rvv10_gap_without_spin_orbit_coupling_eV": 1.72, "spin_orbit_coupling_included": true, "bare_ionisation_energy_eV": 5.59, "bare_electron_affinity_eV": 3.0}, "film": {"formula": "TiC", "space_group": "Fm-3m", "lattice_lengths_A": [4.326, 4.326, 4.326], "face": "(100)", "cells_in_the_ending": 1, "outer_planes_before_relaxing": "TiC, TiC at 2.2 Å", "on_the_relaxed_bare_face": "each element's outermost atom lies at a depth of 0.0 Å for C and 0.1 Å for Ti", "note": "The lattice lengths are the unstrained crystal's, and the bare levels the strained film's.", "bare_work_function_eV": 4.57}, "fit": "10 cells of TiC(100) on 3 of CuI(10-10), with [001] along [1-210], in 88.1 Å² and 180 atoms; the film is strained by −2.5% and −3.4% in the plane and +1.6% along its normal", "values": {"electron_barrier_eV": 2.05, "hole_barrier_eV": 0.55, "work_of_separation_J_per_m2": 0.67, "shortest_distance_across_A": 1.92, "interface_dipole_eV": -0.48}, "standard_errors": {"electron_barrier_eV": 0.2, "hole_barrier_eV": 0.2, "interface_dipole_eV": 0.2}, "definitions": {"electron_barrier_eV": "The substrate's conduction edge less the Fermi level.", "hole_barrier_eV": "The Fermi level less the substrate's valence edge.", "work_of_separation_J_per_m2": "The energy to part the interface into two relaxed slabs, with the film still strained.", "shortest_distance_across_A": "The shortest distance between an atom of the substrate and one of the film.", "interface_dipole_eV": "How far joining raises the film's levels against the substrate's, from where a common vacuum level puts them.", "standard_errors": "Rough allowances for tied endings, a field in a slab, charge in r²SCAN's bands or a semimetal's gap on the k-mesh. They aren't statistical, and leave out the method's own error."}, "search": ["the learned potential PET-MAD, with D3's dispersion, relaxed 32 placings, and has a work of separation of 0.76 J/m² for this one", "CuI ends, before relaxing and in one cell of its face, in CuI, CuI at 1.2 Å", "TiC ends, before relaxing and in one cell of its face, in TiC, TiC at 2.2 Å"], "other_endings": [], "bonding": "shortest distance across 1.92 Å (C–Cu, the film's atom first); contacts within 1.17 times their covalent radii and 0.7 Å of both atoms' shortest: C–Cu 3.4 per nm² at 1.92–1.96 Å, Ti–I 3.4 per nm² at 3.10–3.23 Å", "structure": {"cell_A": [[4.216, 0.0, 0.0], [0.0, 20.892, 0.0], [0.0, 0.0, 43.2]], "symbols": "Cu I Cu I Cu I Cu I Cu I Cu I Cu I Cu I Cu I Cu I Cu I Cu I Cu I Cu I Cu I Cu I Cu I Cu I Cu I Cu I Cu I Cu I Cu I Cu I Cu I Cu I Cu I Cu I Cu I Cu I Ti C Ti C Ti C Ti C Ti C Ti C Ti C Ti C Ti C Ti C Ti C Ti C Ti C Ti C Ti C Ti C Ti C Ti C Ti C Ti C Ti C Ti C Ti C Ti C Ti C Ti C Ti C Ti C Ti C Ti C Ti C Ti C Ti C Ti C Ti C Ti C Ti C Ti C Ti C Ti C Ti C Ti C Ti C Ti C Ti C Ti C Ti C Ti C Ti C Ti C Ti C Ti C Ti C Ti C Ti C Ti C Ti C Ti C Ti C Ti C", "substrate_atoms": 60, "positions_from_the_learned_potential_A": [[3.69, 20.58, 8.12], [4.07, 4.54, 6.8], [1.96, 3.82, 8.07], [1.64, 1.15, 8.06], [2.18, 0.07, 10.34], [2.1, 4.44, 10.59], [0.0, 3.48, 11.75], [0.0, 0.9, 11.75], [4.22, 0.0, 14.18], [4.22, 4.38, 14.18], [2.11, 3.48, 15.4], [2.11, 0.9, 15.4], [2.11, 0.0, 17.83], [2.11, 4.38, 17.83], [0.01, 3.62, 19.21], [4.19, 1.0, 18.93], [3.91, 20.83, 21.24], [4.12, 4.43, 21.66], [1.23, 3.14, 23.48], [1.82, 0.84, 22.41], [3.69, 6.65, 8.12], [4.07, 11.5, 6.8], [1.96, 10.79, 8.07], [1.64, 8.11, 8.06], [2.18, 7.03, 10.34], [2.1, 11.4, 10.59], [0.0, 10.45, 11.75], [0.0, 7.86, 11.75], [4.22, 6.97, 14.18], [4.22, 11.35, 14.18], [2.11, 10.45, 15.4], [2.11, 7.86, 15.4], [2.11, 6.97, 17.83], [2.11, 11.35, 17.83], [0.02, 10.42, 19.1], [4.19, 7.84, 19.06], [4.04, 7.0, 21.68], [4.06, 11.53, 21.45], [1.26, 11.01, 23.46], [1.9, 8.31, 22.45], [3.69, 13.61, 8.12], [4.07, 18.47, 6.8], [1.96, 17.75, 8.07], [1.64, 15.07, 8.06], [2.18, 14.0, 10.34], [2.1, 18.36, 10.59], [0.0, 17.41, 11.75], [0.0, 14.83, 11.75], [4.22, 13.93, 14.18], [4.22, 18.31, 14.18], [2.11, 17.41, 15.4], [2.11, 14.83, 15.4], [2.11, 13.93, 17.83], [2.11, 18.31, 17.83], [4.2, 17.42, 19.06], [0.04, 14.86, 18.94], [0.5, 14.0, 21.37], [0.23, 18.36, 21.42], [3.4, 17.41, 23.5], [2.61, 15.05, 22.44], [3.44, 9.05, 36.29], [1.33, 9.05, 36.4], [1.33, 9.05, 34.16], [3.44, 9.05, 34.19], [3.44, 9.05, 31.99], [1.33, 9.05, 32.0], [1.33, 9.05, 29.81], [3.44, 9.05, 29.81], [3.45, 9.05, 27.63], [1.34, 9.05, 27.6], [1.35, 9.0, 25.45], [3.47, 9.04, 25.45], [3.44, 13.23, 36.29], [1.33, 13.23, 36.4], [1.33, 13.23, 34.16], [3.44, 13.23, 34.19], [3.44, 13.23, 31.99], [1.33, 13.23, 32.0], [1.33, 13.23, 29.81], [3.43, 13.23, 29.8], [3.43, 13.23, 27.63], [1.32, 13.22, 27.6], [1.32, 13.25, 25.52], [3.43, 13.21, 25.44], [1.33, 11.14, 36.29], [3.44, 11.14, 36.4], [3.44, 11.14, 34.16], [1.33, 11.14, 34.19], [1.33, 11.14, 31.99], [3.44, 11.14, 32.0], [3.44, 11.14, 29.81], [1.33, 11.14, 29.79], [1.33, 11.13, 27.64], [3.44, 11.14, 27.59], [3.45, 11.13, 25.51], [1.35, 11.13, 25.33], [3.44, 17.41, 36.29], [1.33, 17.41, 36.4], [1.33, 17.41, 34.16], [3.44, 17.41, 34.19], [3.44, 17.41, 31.99], [1.33, 17.41, 32.0], [1.32, 17.41, 29.81], [3.43, 17.41, 29.8], [3.42, 17.4, 27.65], [1.32, 17.41, 27.6], [1.31, 17.41, 25.53], [3.41, 17.41, 25.38], [1.33, 15.32, 36.29], [3.44, 15.32, 36.4], [3.44, 15.32, 34.16], [1.33, 15.32, 34.19], [1.33, 15.32, 31.99], [3.44, 15.32, 32.0], [3.43, 15.32, 29.81], [1.32, 15.32, 29.8], [1.31, 15.31, 27.63], [3.42, 15.32, 27.6], [3.41, 15.28, 25.46], [1.28, 15.32, 25.46], [3.44, 0.69, 36.29], [1.33, 0.69, 36.4], [1.33, 0.69, 34.16], [3.44, 0.69, 34.19], [3.44, 0.69, 31.99], [1.33, 0.69, 32.0], [1.33, 0.69, 29.81], [3.44, 0.69, 29.8], [3.44, 0.7, 27.62], [1.34, 0.7, 27.59], [1.34, 0.68, 25.42], [3.46, 0.7, 25.43], [1.33, 19.49, 36.29], [3.44, 19.5, 36.4], [3.44, 19.5, 34.16], [1.33, 19.49, 34.19], [1.33, 19.5, 31.99], [3.44, 19.49, 32.0], [3.44, 19.5, 29.81], [1.33, 19.5, 29.8], [1.33, 19.51, 27.63], [3.43, 19.49, 27.61], [3.44, 19.52, 25.53], [1.33, 19.49, 25.43], [3.44, 4.87, 36.29], [1.33, 4.87, 36.4], [1.33, 4.87, 34.16], [3.44, 4.87, 34.19], [3.44, 4.87, 31.99], [1.33, 4.87, 32.0], [1.33, 4.87, 29.82], [3.44, 4.87, 29.81], [3.44, 4.87, 27.65], [1.33, 4.87, 27.64], [1.33, 4.91, 25.56], [3.44, 4.88, 25.45], [1.33, 2.78, 36.29], [3.44, 2.78, 36.4], [3.44, 2.78, 34.16], [1.33, 2.78, 34.19], [1.33, 2.78, 31.99], [3.44, 2.78, 32.0], [3.44, 2.78, 29.82], [1.33, 2.78, 29.8], [1.33, 2.78, 27.64], [3.44, 2.78, 27.6], [3.44, 2.8, 25.52], [1.34, 2.8, 25.36], [1.33, 6.96, 36.29], [3.44, 6.96, 36.4], [3.44, 6.96, 34.16], [1.33, 6.96, 34.19], [1.33, 6.96, 31.99], [3.44, 6.96, 32.0], [3.44, 6.96, 29.82], [1.33, 6.96, 29.81], [1.33, 6.97, 27.65], [3.44, 6.96, 27.63], [3.45, 6.95, 25.53], [1.33, 6.94, 25.48]], "relaxed_positions_A": [[3.69, 20.58, 8.12], [4.07, 4.54, 6.8], [1.96, 3.82, 8.07], [1.64, 1.15, 8.06], [2.18, 0.07, 10.34], [2.1, 4.44, 10.59], [0.0, 3.48, 11.75], [0.0, 0.9, 11.75], [4.22, 0.0, 14.18], [4.22, 4.38, 14.18], [2.11, 3.48, 15.4], [2.11, 0.9, 15.4], [2.11, 0.0, 17.83], [2.11, 4.38, 17.83], [0.01, 3.61, 19.21], [4.2, 0.99, 18.92], [4.0, 20.83, 21.26], [4.09, 4.44, 21.67], [1.25, 3.13, 23.43], [1.9, 0.85, 22.39], [3.69, 6.65, 8.12], [4.07, 11.5, 6.8], [1.96, 10.79, 8.07], [1.64, 8.11, 8.06], [2.18, 7.03, 10.34], [2.1, 11.4, 10.59], [0.0, 10.45, 11.75], [0.0, 7.86, 11.75], [4.22, 6.97, 14.18], [4.22, 11.35, 14.18], [2.11, 10.45, 15.4], [2.11, 7.86, 15.4], [2.11, 6.97, 17.83], [2.11, 11.35, 17.83], [0.01, 10.44, 19.1], [4.19, 7.85, 19.05], [4.09, 7.03, 21.61], [3.98, 11.5, 21.51], [1.35, 10.93, 23.39], [1.95, 8.29, 22.43], [3.69, 13.61, 8.12], [4.07, 18.47, 6.8], [1.96, 17.75, 8.07], [1.64, 15.07, 8.06], [2.18, 14.0, 10.34], [2.1, 18.36, 10.59], [0.0, 17.41, 11.75], [0.0, 14.83, 11.75], [4.22, 13.93, 14.18], [4.22, 18.31, 14.18], [2.11, 17.41, 15.4], [2.11, 14.83, 15.4], [2.11, 13.93, 17.83], [2.11, 18.31, 17.83], [4.2, 17.42, 19.05], [0.03, 14.85, 18.94], [0.34, 14.0, 21.39], [0.29, 18.34, 21.44], [3.38, 17.35, 23.45], [2.46, 15.05, 22.41], [3.44, 9.05, 36.29], [1.33, 9.05, 36.41], [1.33, 9.06, 34.17], [3.44, 9.05, 34.19], [3.44, 9.05, 32.0], [1.33, 9.05, 32.01], [1.33, 9.06, 29.82], [3.44, 9.06, 29.81], [3.45, 9.06, 27.64], [1.34, 9.06, 27.61], [1.35, 9.02, 25.47], [3.47, 9.04, 25.43], [3.44, 13.23, 36.29], [1.33, 13.23, 36.41], [1.33, 13.23, 34.17], [3.44, 13.23, 34.19], [3.44, 13.23, 32.0], [1.33, 13.23, 32.01], [1.33, 13.23, 29.81], [3.44, 13.23, 29.8], [3.44, 13.23, 27.64], [1.33, 13.22, 27.6], [1.33, 13.24, 25.49], [3.44, 13.23, 25.42], [1.33, 11.14, 36.29], [3.44, 11.14, 36.41], [3.44, 11.14, 34.17], [1.33, 11.14, 34.19], [1.33, 11.14, 32.0], [3.44, 11.14, 32.01], [3.44, 11.14, 29.82], [1.33, 11.14, 29.79], [1.34, 11.14, 27.64], [3.45, 11.14, 27.59], [3.46, 11.14, 25.48], [1.36, 11.14, 25.31], [3.44, 17.41, 36.29], [1.33, 17.41, 36.41], [1.33, 17.41, 34.17], [3.44, 17.41, 34.19], [3.44, 17.41, 32.0], [1.33, 17.41, 32.01], [1.33, 17.41, 29.82], [3.43, 17.41, 29.8], [3.43, 17.41, 27.65], [1.32, 17.41, 27.6], [1.31, 17.41, 25.51], [3.41, 17.41, 25.37], [1.33, 15.32, 36.29], [3.44, 15.32, 36.41], [3.44, 15.32, 34.17], [1.33, 15.32, 34.19], [1.33, 15.32, 32.0], [3.44, 15.32, 32.01], [3.44, 15.32, 29.81], [1.32, 15.32, 29.81], [1.32, 15.32, 27.64], [3.43, 15.32, 27.61], [3.41, 15.3, 25.48], [1.29, 15.32, 25.45], [3.44, 0.7, 36.29], [1.33, 0.7, 36.41], [1.33, 0.7, 34.17], [3.44, 0.7, 34.19], [3.44, 0.7, 32.0], [1.33, 0.7, 32.01], [1.33, 0.7, 29.81], [3.44, 0.7, 29.8], [3.44, 0.7, 27.63], [1.33, 0.7, 27.6], [1.34, 0.69, 25.44], [3.46, 0.7, 25.42], [1.33, 19.5, 36.29], [3.44, 19.5, 36.41], [3.44, 19.5, 34.17], [1.33, 19.5, 34.19], [1.33, 19.5, 32.0], [3.44, 19.5, 32.01], [3.44, 19.5, 29.81], [1.33, 19.5, 29.8], [1.33, 19.51, 27.64], [3.44, 19.5, 27.6], [3.44, 19.52, 25.5], [1.33, 19.5, 25.4], [3.44, 4.88, 36.29], [1.33, 4.88, 36.41], [1.33, 4.88, 34.17], [3.44, 4.88, 34.19], [3.44, 4.88, 32.0], [1.33, 4.88, 32.01], [1.33, 4.87, 29.82], [3.44, 4.87, 29.81], [3.44, 4.88, 27.66], [1.33, 4.87, 27.63], [1.33, 4.91, 25.53], [3.43, 4.89, 25.42], [1.33, 2.79, 36.29], [3.44, 2.79, 36.41], [3.44, 2.79, 34.17], [1.33, 2.79, 34.19], [1.33, 2.79, 32.0], [3.44, 2.79, 32.01], [3.44, 2.78, 29.82], [1.33, 2.79, 29.8], [1.33, 2.79, 27.64], [3.44, 2.79, 27.6], [3.44, 2.81, 25.5], [1.34, 2.81, 25.36], [1.33, 6.97, 36.29], [3.44, 6.97, 36.41], [3.44, 6.97, 34.17], [1.33, 6.96, 34.19], [1.33, 6.97, 32.0], [3.44, 6.96, 32.01], [3.44, 6.97, 29.82], [1.33, 6.97, 29.82], [1.34, 6.97, 27.66], [3.44, 6.97, 27.63], [3.44, 6.96, 25.52], [1.33, 6.95, 25.46]], "largest_force_eV_per_A": 0.023}, "notes_on_the_results": {"known_limit": "Against measurements of liquid metals on crystals with a gap, this method's works of separation did worse than predicting no change. They are those of ideal, clean faces, and can be many times the measured ones, above all on diamond, SiC and nitrides. ", "warnings": ["The Fermi level has reached r²SCAN's own valence band, whose carriers hold it back, so the barriers are less sure. The edges are read just behind the relaxed atoms.", "The joined cell has rearranged, moving an atom of Cu in CuI by 1.5 Å, and another search could end elsewhere.", "Alone, the slab of CuI has rearranged, moving an atom of Cu by 2.0 Å. Its bare levels are that slab's, and the work is measured against it."]}, "run_times": ["structure search with the learned potential PET-MAD and D3 (180 atoms): 171 s on 16 vCPUs (Intel Xeon).", "r²SCAN+rVV10 potentials and edges of a bulk crystal in our DFT code (4 atoms): 6 s on 16 vCPUs (AMD EPYC).", "HSE06 band edges of a bulk crystal in our DFT code (4 atoms): 8 s on 16 vCPUs (AMD EPYC).", "r²SCAN+rVV10 relaxation of a slab in our DFT code, 3 runs (60 to 180 atoms): 189 to 1,772 s each on 16 vCPUs (Intel Xeon).", "r²SCAN+rVV10 single point of a slab in our DFT code (180 atoms): 428 s on 60 vCPUs (AMD EPYC).", "r²SCAN+rVV10 single point of a slab in our DFT code, 2 runs (60 to 120 atoms): 131 to 137 s each on 16 vCPUs (Intel Xeon)."]}